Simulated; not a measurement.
{"step": "PF* → F* + P*", "face": "CoSi(100)", "method": "r²SCAN+rVV10 single points in two plane-wave PAW programs, our DFT code and VASP 6.6.1 (at 600 eV, mostly on its GW or hard potentials, with real-space projectors and from a rough start in RPBE), on a saddle and the minima on its two sides, as rev-vdW-DF2 made them from a learned potential's path. They share the slab of 96 atoms, the k-mesh and the smearing. Both values are without spin, so that they can be compared. rev-vdW-DF2 found no moment at the saddle, though r²SCAN may have a lower, magnetic state. The minima needn't be the lowest states of the reactants and products, and a star marks what is adsorbed. This tests the programs, and says nothing of the functional's own error.", "bonded": {"before": "P to 2 Co and 3 Si", "top": "F to 1 Si; P to 2 Co and 2 Si", "after": "F to 1 Si; P to 3 Co and 2 Si"}, "top_above_the_minimum_before_it_eV": {"our DFT code": 0.142, "VASP": 0.145, "difference": "0.003 eV, 2.1% of their mean size"}, "top_above_the_minimum_after_it_eV": {"our DFT code": 1.466, "VASP": 1.465, "difference": "0.001 eV, 0.1% of their mean size"}, "run_times": ["r²SCAN+rVV10 single point on a slab in our DFT code, with a search for lower electronic states, 3 runs (98 atoms): 153 to 177 s each on 16 vCPUs (AMD EPYC)."]}